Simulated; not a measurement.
{"series": "Adsorption of ammonia and the primary amines, RNH2, on hydroxylated anatase TiO₂(001), with 4.7 terminal OH per nm², beyond DFT", "what_changes": "the group R", "about": "These values are gathered from the members' own records, and the series may have further members that aren't given here. A pair of members is compared in the methods that have both. The methods disagree on it if two put it in opposite orders, each by more than any stated margin, and it's otherwise too close to tell if one is within that margin. Signs are counted likewise. A percentage is null where the mean size is within the margin. Agreement between methods doesn't show that they're right.", "quantities": [{"quantity": "adsorption energy, in eV", "methods_and_checks": ["Plane-wave PAW DFT, with one adsorbate in a periodic slab's cell. A learned potential proposed the poses, r²SCAN+rVV10 relaxed the best, and the other functionals took its lowest structure, which they relaxed again on metals and left as it was elsewhere, so another form may be lower in them. Each value is for the lowest structure found in which the adsorbate stays whole, counted from the clean slab and the free adsorbate, and is negative for binding. A member that reacted in every start, or in effect in its lowest structure, is missing. Reactions weren't searched for and no barrier was calculated, so a member with no remark on a lower product may be only metastable too. Members can also differ in their cell, as each one's coverage shows, and unlike surfaces in their slab's thickness and in how fully they're ended. The methods beyond DFT are single points on r²SCAN+rVV10's structures. The RPA takes the whole slab and PBEsol's orbitals, and rSE adds renormalised single excitations. A CCSD(T)-corrected value is RPA+rSE's on the slab, or failing that r²SCAN+rVV10's, plus CCSD(T)'s difference from it on a capped cluster."], "members": [{"member": "NH3", "note": "0.8 per nm²; N bonded to the surface's Ti at 2.27 Å; the search also met a lower product of a reaction, at -0.97 eV in r²SCAN+rVV10; in r²SCAN+rVV10 its class is unchecked against measurements; in RPA+rSE its class is unchecked against measurements", "RPA+rSE": -0.89, "RPA": -0.76, "r²SCAN+rVV10": -0.87, "rev-vdW-DF2": -0.74, "RPBE-D3": -0.72, "HSE06-D3": -0.84, "ωB97M-V": -0.84}, {"member": "MeNH2", "note": "0.8 per nm²; N bonded to the surface's Ti at 2.24 Å; the search also met a lower product of a reaction, at -1.20 eV in r²SCAN+rVV10; in r²SCAN+rVV10 its class is unchecked against measurements; in RPA+rSE its class is unchecked against measurements", "RPA+rSE": -1.13, "RPA": -0.98, "r²SCAN+rVV10": -1.09, "rev-vdW-DF2": -0.95, "RPBE-D3": -0.94, "HSE06-D3": -1.07, "ωB97M-V": -1.06}, {"member": "aniline", "note": "0.8 per nm²; N bonded to the surface's Ti at 2.30 Å; in r²SCAN+rVV10 its class is unchecked against measurements; in RPA+rSE its class is unchecked against measurements", "RPA+rSE": -1.13, "RPA": -0.99, "r²SCAN+rVV10": -1.07, "rev-vdW-DF2": -0.88, "RPBE-D3": -0.96, "HSE06-D3": -1.19, "ωB97M-V": -1.14}], "agreement": {"margin": 0.05, "all methods": {"on_each_member's_sign": {"agree": 3, "disagree": 0}, "on_each_pair's_order": {"agree": 2, "disagree": 1}}, "RPA against RPA+rSE": {"on_each_member's_sign": {"agree": 3, "disagree": 0}, "on_each_pair's_order": {"agree": 2, "disagree": 0, "too_close_to_tell": 1}, "mean_difference": 0.14, "mean_absolute_difference_as_percent_of_the_mean_size": 13.3, "mean_absolute_difference_in_changes_between_members_as_percent_of_their_mean_size": 8.3}, "r²SCAN+rVV10 against RPA+rSE": {"on_each_member's_sign": {"agree": 3, "disagree": 0}, "on_each_pair's_order": {"agree": 2, "disagree": 0, "too_close_to_tell": 1}, "mean_difference": 0.04, "mean_absolute_difference_as_percent_of_the_mean_size": 3.8, "mean_absolute_difference_in_changes_between_members_as_percent_of_their_mean_size": 16.7}, "rev-vdW-DF2 against RPA+rSE": {"on_each_member's_sign": {"agree": 3, "disagree": 0}, "on_each_pair's_order": {"agree": 2, "disagree": 0, "too_close_to_tell": 1}, "mean_difference": 0.193, "mean_absolute_difference_as_percent_of_the_mean_size": 18.4, "mean_absolute_difference_in_changes_between_members_as_percent_of_their_mean_size": 41.7}, "RPBE-D3 against RPA+rSE": {"on_each_member's_sign": {"agree": 3, "disagree": 0}, "on_each_pair's_order": {"agree": 2, "disagree": 0, "too_close_to_tell": 1}, "mean_difference": 0.177, "mean_absolute_difference_as_percent_of_the_mean_size": 16.8, "mean_absolute_difference_in_changes_between_members_as_percent_of_their_mean_size": 8.3}, "HSE06-D3 against RPA+rSE": {"on_each_member's_sign": {"agree": 3, "disagree": 0}, "on_each_pair's_order": {"agree": 2, "disagree": 0, "too_close_to_tell": 1}, "mean_difference": 0.0167, "mean_absolute_difference_as_percent_of_the_mean_size": 5.4, "mean_absolute_difference_in_changes_between_members_as_percent_of_their_mean_size": 50.0}, "ωB97M-V against RPA+rSE": {"on_each_member's_sign": {"agree": 3, "disagree": 0}, "on_each_pair's_order": {"agree": 2, "disagree": 0, "too_close_to_tell": 1}, "mean_difference": 0.0367, "mean_absolute_difference_as_percent_of_the_mean_size": 4.1, "mean_absolute_difference_in_changes_between_members_as_percent_of_their_mean_size": 33.3}}}]}